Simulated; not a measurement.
{"property": "ideal shear strength", "host": "Zr", "host_structure": "hcp", "load": "shear on (1 0 -1 0) along [-1 2 -1 0]", "series": ["Ideal strengths of hcp Zr", "The ideal strength of hcp crystals in shear on (1 0 -1 0) along [-1 2 -1 0]"], "definition": "The crystal's (1 0 -1 0) planes, whose normal is z, are sheared evenly towards [-1 2 -1 0], which is x, with its atoms and the other five stresses relaxed. The ideal strength is the first peak of the true stress against the engineering strain, along a path that keeps the cell's periodicity and the symmetry that the load leaves. It is an upper bound for a crystal with no defects, and real ones usually fail far below it.", "method": "r²SCAN, PBEsol and RPBE each relaxed the crystal and followed its own path, in VASP 6.6.1 (a patched build), in a cell of 2 atoms with 8,232 k-points and Methfessel–Paxton smearing of 0.16 eV. All values are from plane waves to 600 eV and the PAW dataset Zr_sv_GW. Stresses were corrected for the basis's Pulay stress. An optimiser of ours relaxed whatever the load's symmetry leaves free, until what was left should change the stress by about 1% or 0.02 GPa, though a point, even the peak, can be some 6% high where the crystal is about to give way. The highest point was then nudged, within that symmetry, and relaxed again more tightly. A fall of under 2% or 0.12 GPa isn't counted as a peak. The peak is the highest calculated point, so its strain can be off by half a step, and its stress can be about 2% low. The runs had no spin, and at the highest stress a start from parallel moments found no lower state. r²SCAN's path was tested near its highest stress, and further back if it was unstable there. The test took the phonons by finite displacements (Phonopy), at the 16 wavevectors of a supercell of 32 atoms with 108 k-points, and long waves in every direction from the elastic constants under that stress. It misses instabilities at other wavevectors, and any that has healed by that strain. Wavevectors are in the conventional cell's reciprocal vectors. There is no spin–orbit coupling, zero-point motion or temperature.", "known_errors": "On the cases calculated so far, the main method missed its check against published measurements, most of them taken from abstracts or at second hand: a crystal's lowest limit in shear differed from the stress at an indenter's first pop-in by 38% (1.9 GPa) at the median of 22 crystals, and was the higher in 12, and the order was right in 83% of the pairs whose measurements differ by over 30%. In a sample of cases, a finer k-mesh with less smearing moved most peaks by under 1%, but several metals' by up to 7%. Where a curve pauses, the mesh can also decide whether that pause counts as the first peak, and so change the value severalfold. Single points in a second code, our DFT code, on the same structures gave most peak stresses within 2%, and all over 1 GPa within 6%. A metal's first slope is less certain than its peak. ", "peak_stress_GPa": {"r2SCAN": 3.04, "PBEsol": 1.92, "RPBE": 2.38}, "agreement": "The methods span 1.12 GPa, or 46% of their mean size.", "strain_at_the_peak_percent": {"r2SCAN": 8.8, "PBEsol": 7.0, "RPBE": 7.8}, "how_the_path_ends": {"r2SCAN, PBEsol and RPBE": "The stress passes through a smooth peak."}, "earlier_instability": "In r²SCAN no tested phonon or long wave is clearly unstable at a strain of 7.9%, where the stress is 97% of its highest.", "peak_stress_over_modulus_under_this_load_r2SCAN": 0.068, "unstrained_crystal": {"space_group": "P6_3/mmc (194)", "conventional_cell_to_which_the_indices_refer": {"r2SCAN": {"a_ang": 3.246, "c_ang": 5.153, "gamma": 120.0}, "PBEsol": {"a_ang": 3.187, "c_ang": 5.115, "gamma": 120.0}, "RPBE": {"a_ang": 3.262, "c_ang": 5.205, "gamma": 120.0}}, "modulus_under_this_load_from_the_elastic_constants_r2SCAN_GPa": 44, "the_same_from_a_parabola_through_the_path's_first_three_points_r2SCAN_GPa": 42, "structure_r2SCAN": {"cell_ang": [[-1.623, 0.0, 2.811], [3.246, 0.0, 0.0], [0.0, 5.153, 0.0]], "atoms_ang": ["Zr 1.623 1.288 0.937", "Zr 0.000 3.864 1.874"]}}, "path_r2SCAN": {"columns": ["strain_percent", "stress_GPa", "energy_meV_per_atom", "volume_change_percent", "strain_along_z_percent", "the_Zr–Zr_bond_that_stretches_most_ang"], "rows": ["0.0 | 0.0 | 0.0 | 0.0 | 0.0 | 3.246", "1.4 | 0.6 | 0.6 | 0.0 | 0.0 | 3.267", "3.5 | 1.53 | 3.9 | 0.0 | 0.1 | 3.299", "5.2 | 2.22 | 8.8 | 0.0 | 0.3 | 3.33", "6.1 | 2.52 | 11.8 | 0.0 | 0.5 | 3.346", "7.0 | 2.77 | 15.3 | 0.0 | 0.7 | 3.363", "7.9 | 2.95 | 19.0 | 0.0 | 0.9 | 3.382", "8.8 | 3.04 | 22.8 | -0.1 | 1.2 | 3.402", "9.6 | 2.93 | 26.6 | -0.1 | 1.7 | 3.425", "10.5 | 2.65 | 30.2 | -0.2 | 2.3 | 3.451", "14.0 | 1.91 | 41.3 | -0.6 | 4.1 | 3.544"]}, "tests_of_stability_r2SCAN": {"columns": ["strain_percent", "lowest_phonon", "stiffness_of_the_softest_long_wave_GPa"], "rows": ["7.9 | 0.98 THz at q = (0.25, 0.375, 0.5) | 15.8"]}, "path_PBEsol_strain_percent_and_stress_GPa": "0.0 0.0; 1.4 0.51; 3.5 1.24; 5.2 1.73; 6.1 1.87; 7.0 1.92; 7.4 1.89; 7.9 1.77; 8.8 1.47; 10.5 1.04", "path_RPBE_strain_percent_and_stress_GPa": "0.0 0.0; 1.4 0.51; 3.5 1.33; 5.2 1.92; 6.1 2.15; 7.0 2.33; 7.8 2.38; 8.8 2.32; 10.5 1.89", "at_the_highest_stress_r2SCAN": {"space_group": "P2_1/m (11)", "stresses_xx_yy_zz_yz_xz_xy_GPa_tension_positive": [-0.01, 0.01, -0.02, 0.0, 3.04, 0.0], "bonds_in_the_cell_with_their_lengths_unstrained_and_here_ang": ["2 Zr–Zr: 3.25 to 3.40", "2 Zr–Zr: 3.19 to 3.20", "2 Zr–Zr: 3.25 to 3.23", "2 Zr–Zr: 3.19 to 3.17", "2 Zr–Zr: 3.19 to 3.16", "2 Zr–Zr: 3.25 to 3.16"], "structure": {"cell_ang": [[-1.371, 0.0, 2.846], [3.233, 0.0, 0.0], [0.0, 5.106, 0.0]], "atoms_ang": ["Zr 1.763 1.276 0.927", "Zr 0.099 3.829 1.919"]}}, "run_times": ["r²SCAN relaxation of the crystal, in VASP (2 atoms): 543 s on 16 vCPUs (AMD EPYC).", "r²SCAN relaxations along the path, in VASP, 5 runs (2 atoms): 1,575 to 2,700 s each on 16 vCPUs (AMD EPYC).", "r²SCAN single point at the peak, and a trial of moments, in VASP (2 atoms): 1,346 s on 16 vCPUs (AMD EPYC).", "r²SCAN phonons and stiffness of the unstrained crystal, in VASP (36 atoms): 6,465 s on 32 vCPUs (AMD EPYC).", "r²SCAN phonons and stiffness of the strained crystal, in VASP (32 atoms): 11,451 s on 32 vCPUs (Intel Xeon).", "PBEsol relaxation of the crystal, in VASP (2 atoms): 96 s on 16 vCPUs (Intel Xeon).", "PBEsol relaxations along the path, in VASP, 2 runs (2 atoms): 1,416 to 1,622 s each on 16 vCPUs (AMD EPYC).", "RPBE relaxation of the crystal, in VASP (2 atoms): 95 s on 16 vCPUs (AMD EPYC).", "RPBE relaxations along the path, in VASP, 2 runs (2 atoms): 1,008 to 1,623 s each on 16 vCPUs (AMD EPYC)."]}